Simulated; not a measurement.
{"material": "P2₁/c Ba₃P₁₄(010) on Fm-3m NaI(100)", "family": "junctions of semiconductors and insulators", "design": {"substrate": "NaI", "film": "Ba3P14", "fit": 1}, "method": "One abrupt interface between two stoichiometric slabs in vacuum, at 0 K, with the film strained to the substrate. Indices are on the axes of each space group's standard setting. Each crystal was relaxed beforehand in r²SCAN+rVV10 in VASP. The learned potential PET-MAD ranked its faces and endings, and with D3 chose the arrangement, and but for magnetic metals and some other magnets set the film's thinning and inner displacements and each slab's far face, which DFT holds as they are. r²SCAN+rVV10 in our DFT code (PAW, 480 eV, dipole correction) relaxed up to 6 Å on each side of the interface, and the same atoms of each slab alone, for up to three pairs of endings. The values are those of the pair with the highest work of separation less the cost of its two cuts, which is the potential's less what the bare slabs gain in DFT. Band edges are those of the unstrained bulk crystals in HSE06, plus any spin–orbit shift from r²SCAN in VASP, lined up by the atoms' potentials in each slab's middle, and followed to the interface along any field there.", "check_against_measurements": {"summary": "The valence offsets were compared with published measurements on 103 pairs, whatever face was measured, and the conduction offsets on 40, many of them derived from measured gaps. They were 0.91 and 0.93 eV off (root mean square). Half of the valence offsets were within 0.38 eV, but 19 missed by over 1 eV, and the worst by 3.9 eV. Sorted afterwards, those with a face that is said to be made neutral by a partly filled plane, or with a warning of a field, did no better than predicting no change, and those with a gap of over 6 eV were about 1.2 eV off. The work and the dipole are unchecked. About a fifth of the library was added after this comparison: most of its magnets, ordered alloys and semimetals, every crystal of over 24 atoms, and those with Pr, Nd or a noble gas.", "properties": {"valence offset": {"bar": "missed, with a mean error in a change of 0.92 eV, against a bar of 0.35 and 1.76 for predicting no change", "least_change_taken_as_resolved": "0.95 eV"}, "conduction offset": {"bar": "missed, with a mean error in a change of 0.70 eV, against a bar of 0.35 and 1.42 for predicting no change", "least_change_taken_as_resolved": "0.95 eV"}}}, "known_limit": "Our DFT code often warns that a k-mesh, which is shifted off Γ, lacks the crystal's symmetry. For 107 bulk crystals with that warning, the HSE06 gaps were within 0.1 eV of VASP's. Its effect on the slabs is untested.", "warnings": ["Only those faces of Ba₃P₁₄ that have small cells were tried, so it may have one of lower energy.", "Nothing tests how far the two crystals would react in time, or whether this interface could be grown. Other faces, endings or oxygen contents can give very different values."], "caution": "Some of these results are doubtful; see the notes after them.", "substrate": {"formula": "NaI", "space_group": "Fm-3m", "lattice_lengths_A": [6.381, 6.381, 6.381], "face": "(100)", "cells_in_the_ending": 1, "outer_planes_before_relaxing": "NaI, NaI at 3.2 Å", "on_the_relaxed_bare_face": "each element's outermost atom lies at a depth of 0.0 Å for I and 0.2 Å for Na", "hse06_gap_eV": 4.47, "r2scan_rvv10_gap_without_spin_orbit_coupling_eV": 4.49, "spin_orbit_coupling_included": true, "bare_ionisation_energy_eV": 6.11, "bare_electron_affinity_eV": 1.65}, "film": {"formula": "Ba3P14", "space_group": "P2_1/c", "lattice_lengths_A": [6.536, 12.994, 11.892], "face": "(010)", "cells_in_the_ending": 1, "outer_planes_before_relaxing": "P, P at 0.8 Å, P at 1.2 Å, BaP at 1.6 Å (the cut goes through a plane of P₂, and leaves it partly filled, with P)", "on_the_relaxed_bare_face": "each element's outermost atom lies at a depth of 0.0 Å for P and 1.9 Å for Ba", "note": "The lattice lengths are the unstrained crystal's, and the bare levels the strained film's.", "hse06_gap_eV": 2.43, "r2scan_rvv10_gap_without_spin_orbit_coupling_eV": 1.98, "spin_orbit_coupling_included": true, "bare_ionisation_energy_eV": 5.9, "bare_electron_affinity_eV": 3.47}, "fit": "2 cells of Ba₃P₁₄(010) on 6 of NaI(100), with [100] along [001], in 122.1 Å² and 174 atoms; the film is strained by −2.3% and −4.2% in the plane and +3.3% along its normal", "values": {"valence_offset_eV": 0.63, "conduction_offset_eV": -1.4, "work_of_separation_J_per_m2": 0.22, "shortest_distance_across_A": 2.85, "interface_dipole_eV": 0.42, "alignment": "straddling (type I), with the lower conduction edge in Ba₃P₁₄ and the higher valence edge in Ba₃P₁₄"}, "standard_errors": {}, "definitions": {"valence_offset_eV": "The film's valence edge less the substrate's.", "conduction_offset_eV": "The film's conduction edge less the substrate's.", "work_of_separation_J_per_m2": "The energy to part the interface into two relaxed slabs, with the film still strained.", "shortest_distance_across_A": "The shortest distance between an atom of the substrate and one of the film.", "interface_dipole_eV": "How far joining raises the film's levels against the substrate's, from where a common vacuum level puts them."}, "search": ["the learned potential PET-MAD, with D3's dispersion, relaxed 32 placings, and has a work of separation of 0.25 J/m² for this one", "NaI ends, before relaxing and in one cell of its face, in NaI, NaI at 3.2 Å", "Ba₃P₁₄ ends, before relaxing and in one cell of its face, in P, P at 0.8 Å, P at 1.2 Å, BaP at 1.6 Å (the cut goes through a plane of P₂, and leaves it partly filled, with P)"], "other_endings": [], "bonding": "shortest distance across 2.85 Å (P–Na, the film's atom first); contacts within 1.17 times their covalent radii and 0.7 Å of both atoms' shortest: P–Na 3.3 per nm² at 2.85–3.15 Å, Ba–I 1.6 per nm² at 3.59–3.71 Å", "structure": {"cell_A": [[4.512, 4.512, 0.0], [-13.536, 13.536, 0.0], [0.0, 0.0, 53.76]], "symbols": "Na I Na I Na I Na I Na I Na I Na I Na I Na I Na I Na I Na I Na I Na I Na I Na I Na I Na I Na I Na I Na I Na I Na I Na I Na I Na I Na I Na I Na I Na I Na I Na I Na I Na I Na I Na I P P P Ba P P P P Ba P P P P Ba P P P P P P Ba P P P P Ba P P P P Ba P P P P P P Ba P P P P Ba P P P P Ba P P P P P P Ba P P P P Ba P P P P Ba P P P P P P Ba P P P P Ba P P P P Ba P P P P P P Ba P P P P Ba P P P P Ba P P P", "substrate_atoms": 72, "positions_from_the_learned_potential_A": [[-6.76, 11.28, 7.37], [-9.02, 9.02, 7.19], [-9.01, 9.03, 10.4], [-6.77, 11.28, 10.47], [-6.77, 11.28, 13.63], [-9.02, 9.02, 13.63], [-9.02, 9.02, 16.82], [-6.77, 11.28, 16.82], [-6.74, 11.35, 19.91], [-8.99, 9.08, 19.97], [-8.92, 9.21, 23.07], [-6.55, 11.36, 24.06], [-11.27, 11.28, 7.37], [-9.02, 13.53, 7.19], [-9.01, 13.54, 10.4], [-11.28, 11.28, 10.47], [-11.28, 11.28, 13.63], [-9.02, 13.54, 13.63], [-9.02, 13.54, 16.82], [-11.28, 11.28, 16.82], [-11.26, 11.32, 19.99], [-8.98, 13.55, 20.11], [-9.04, 13.72, 23.51], [-11.1, 11.29, 23.08], [-2.25, 6.77, 7.37], [-4.51, 4.51, 7.19], [-4.5, 4.52, 10.4], [-2.25, 6.77, 10.47], [-2.26, 6.77, 13.63], [-4.51, 4.51, 13.63], [-4.51, 4.51, 16.82], [-2.26, 6.77, 16.82], [-2.33, 6.73, 20.01], [-0.03, 8.94, 20.09], [-0.36, 8.93, 23.83], [-2.38, 6.51, 23.15], [-6.76, 6.77, 7.37], [-4.51, 9.02, 7.19], [-4.5, 9.03, 10.4], [-6.77, 6.77, 10.47], [-6.77, 6.77, 13.63], [-4.51, 9.02, 13.63], [-4.51, 9.02, 16.82], [-6.77, 6.77, 16.82], [-6.65, 6.82, 19.94], [-4.46, 9.16, 19.96], [-4.21, 9.19, 23.06], [-6.64, 7.21, 22.99], [-11.27, 15.79, 7.37], [-13.53, 13.53, 7.19], [-13.52, 13.54, 10.4], [-11.28, 15.79, 10.47], [2.26, 2.26, 13.63], [0.0, 0.0, 13.63], [0.0, 0.0, 16.82], [2.26, 2.26, 16.82], [-11.31, 15.72, 20.02], [4.41, 4.51, 20.01], [-9.04, 17.83, 23.12], [1.96, 2.21, 23.22], [-2.25, 2.26, 7.37], [0.01, 4.51, 7.19], [0.01, 4.52, 10.4], [-2.25, 2.26, 10.47], [-2.26, 2.26, 13.63], [0.0, 4.51, 13.63], [0.0, 4.51, 16.82], [-2.26, 2.26, 16.82], [2.15, 6.73, 19.92], [-0.05, 4.44, 19.98], [-0.28, 4.32, 23.0], [2.09, 6.46, 24.03], [-0.99, 1.99, 46.57], [-0.86, 3.98, 45.64], [-3.0, 4.38, 45.28], [-12.34, 14.23, 44.65], [2.35, 5.51, 45.09], [1.04, 7.11, 44.2], [-0.07, 3.4, 43.64], [-1.62, 2.0, 43.06], [-1.8, 5.81, 42.67], [-8.99, 16.6, 42.56], [-10.43, 15.16, 41.9], [-11.55, 11.62, 41.59], [-12.89, 13.27, 40.75], [1.58, 4.35, 40.73], [-7.35, 14.42, 40.34], [-9.48, 14.77, 39.92], [-1.51, 4.38, 39.72], [-9.41, 16.79, 39.11], [-1.59, 2.35, 38.9], [0.54, 2.01, 38.48], [-10.83, 12.22, 38.09], [-0.48, 5.37, 38.09], [0.84, 3.73, 37.23], [-2.52, 2.78, 36.94], [-1.09, 4.22, 36.24], [3.78, 4.78, 36.05], [-9.39, 14.35, 35.88], [-7.96, 15.79, 35.17], [-11.32, 14.83, 34.88], [-9.99, 13.19, 34.03], [0.35, 6.35, 34.02], [2.51, 3.01, 33.63], [-8.9, 16.21, 33.21], [-1.07, 1.77, 33.0], [-8.97, 14.18, 32.41], [-1.0, 3.8, 32.19], [-3.16, 4.09, 31.82], [-12.06, 14.26, 31.38], [2.42, 5.27, 31.38], [1.05, 6.9, 30.55], [-0.07, 3.4, 30.2], [-1.51, 1.94, 29.56], [-1.96, 5.92, 29.51], [-8.8, 16.56, 29.21], [-10.4, 15.34, 28.44], [-6.89, 15.88, 28.17], [-12.54, 13.14, 27.36], [1.82, 4.61, 27.1], [-7.39, 14.22, 26.93], [-9.46, 14.81, 26.48], [-9.18, 16.85, 25.77], [-7.76, 8.76, 46.57], [-7.63, 10.75, 45.64], [-9.76, 11.15, 45.28], [-5.57, 7.46, 44.65], [-4.42, 12.28, 45.09], [-5.73, 13.87, 44.2], [-6.84, 10.17, 43.64], [-8.38, 8.77, 43.06], [-8.57, 12.58, 42.67], [-2.23, 9.83, 42.56], [-3.66, 8.39, 41.9], [-4.78, 4.86, 41.59], [-6.12, 6.5, 40.75], [-5.18, 11.12, 40.73], [-0.58, 7.65, 40.34], [-2.71, 8.0, 39.92], [-8.28, 11.15, 39.72], [-2.64, 10.02, 39.11], [-8.36, 9.12, 38.9], [-6.23, 8.78, 38.48], [-4.06, 5.45, 38.09], [-7.25, 12.14, 38.09], [-5.93, 10.49, 37.23], [-9.29, 9.55, 36.94], [-7.86, 10.99, 36.24], [-2.99, 11.54, 36.05], [-2.62, 7.58, 35.88], [-1.19, 9.02, 35.17], [-4.55, 8.06, 34.88], [-3.23, 6.42, 34.03], [-6.42, 13.11, 34.02], [-4.26, 9.78, 33.63], [-2.13, 9.44, 33.21], [-7.84, 8.54, 33.0], [-2.2, 7.41, 32.41], [-7.77, 10.57, 32.19], [-9.91, 10.89, 31.8], [-5.31, 7.46, 31.4], [-4.37, 12.05, 31.38], [-5.72, 13.68, 30.56], [-6.87, 10.16, 30.19], [-8.31, 8.7, 29.54], [-8.7, 12.84, 29.49], [-2.16, 9.84, 29.06], [-3.69, 8.39, 28.58], [-0.29, 9.2, 27.99], [-6.15, 6.2, 26.99], [-5.1, 11.07, 27.25], [-0.71, 7.36, 26.97], [-2.87, 7.64, 26.67], [-2.78, 9.53, 25.62]], "relaxed_positions_A": [[-6.76, 11.28, 7.37], [-9.02, 9.02, 7.19], [-9.01, 9.03, 10.4], [-6.77, 11.28, 10.47], [-6.77, 11.28, 13.63], [-9.02, 9.02, 13.63], [-9.02, 9.02, 16.82], [-6.77, 11.28, 16.82], [-6.74, 11.34, 19.97], [-8.99, 9.07, 19.96], [-8.93, 9.19, 23.12], [-6.57, 11.37, 24.07], [-11.27, 11.28, 7.37], [-9.02, 13.53, 7.19], [-9.01, 13.54, 10.4], [-11.28, 11.28, 10.47], [-11.28, 11.28, 13.63], [-9.02, 13.54, 13.63], [-9.02, 13.54, 16.82], [-11.28, 11.28, 16.82], [-11.26, 11.33, 20.01], [-8.97, 13.56, 20.08], [-9.03, 13.72, 23.57], [-11.09, 11.3, 23.08], [-2.25, 6.77, 7.37], [-4.51, 4.51, 7.19], [-4.5, 4.52, 10.4], [-2.25, 6.77, 10.47], [-2.26, 6.77, 13.63], [-4.51, 4.51, 13.63], [-4.51, 4.51, 16.82], [-2.26, 6.77, 16.82], [-2.33, 6.74, 20.03], [-0.03, 8.94, 20.05], [-0.34, 8.91, 23.92], [-2.39, 6.51, 23.12], [-6.76, 6.77, 7.37], [-4.51, 9.02, 7.19], [-4.5, 9.03, 10.4], [-6.77, 6.77, 10.47], [-6.77, 6.77, 13.63], [-4.51, 9.02, 13.63], [-4.51, 9.02, 16.82], [-6.77, 6.77, 16.82], [-6.65, 6.83, 19.96], [-4.46, 9.16, 19.96], [-4.22, 9.22, 23.1], [-6.63, 7.21, 22.99], [-11.27, 15.79, 7.37], [-13.53, 13.53, 7.19], [-13.52, 13.54, 10.4], [-11.28, 15.79, 10.47], [2.26, 2.26, 13.63], [0.0, 0.0, 13.63], [0.0, 0.0, 16.82], [2.26, 2.26, 16.82], [-11.31, 15.72, 20.05], [4.41, 4.5, 20.0], [-9.06, 17.86, 23.14], [1.96, 2.22, 23.21], [-2.25, 2.26, 7.37], [0.01, 4.51, 7.19], [0.01, 4.52, 10.4], [-2.25, 2.26, 10.47], [-2.26, 2.26, 13.63], [0.0, 4.51, 13.63], [0.0, 4.51, 16.82], [-2.26, 2.26, 16.82], [2.16, 6.74, 19.98], [-0.05, 4.45, 19.97], [-0.25, 4.36, 23.04], [2.12, 6.49, 24.05], [-0.99, 1.98, 46.58], [-0.87, 3.98, 45.66], [-3.0, 4.38, 45.29], [-12.34, 14.23, 44.67], [2.34, 5.51, 45.11], [1.04, 7.1, 44.22], [-0.08, 3.4, 43.66], [-1.62, 2.0, 43.08], [-1.8, 5.81, 42.68], [-9.0, 16.6, 42.58], [-10.43, 15.16, 41.91], [-11.55, 11.62, 41.61], [-12.89, 13.27, 40.76], [1.58, 4.35, 40.74], [-7.36, 14.42, 40.36], [-9.49, 14.76, 39.94], [-1.51, 4.38, 39.73], [-9.41, 16.79, 39.13], [-1.59, 2.35, 38.92], [0.54, 2.01, 38.5], [-10.83, 12.22, 38.1], [-0.48, 5.37, 38.11], [0.84, 3.72, 37.24], [-2.52, 2.78, 36.96], [-1.09, 4.22, 36.25], [3.78, 4.77, 36.06], [-9.39, 14.34, 35.9], [-7.97, 15.79, 35.19], [-11.32, 14.83, 34.9], [-10.0, 13.19, 34.05], [0.35, 6.34, 34.04], [2.5, 3.01, 33.64], [-8.9, 16.21, 33.23], [-1.08, 1.77, 33.02], [-8.97, 14.18, 32.42], [-1.0, 3.8, 32.21], [-3.16, 4.09, 31.84], [-12.06, 14.25, 31.37], [2.41, 5.28, 31.39], [1.05, 6.92, 30.54], [-0.07, 3.4, 30.22], [-1.52, 1.96, 29.55], [-1.95, 5.92, 29.5], [-8.77, 16.55, 29.23], [-10.38, 15.32, 28.48], [-6.89, 15.9, 28.15], [-12.54, 13.14, 27.36], [1.81, 4.51, 27.17], [-7.38, 14.23, 26.91], [-9.47, 14.79, 26.5], [-9.2, 16.83, 25.79], [-7.76, 8.75, 46.58], [-7.64, 10.74, 45.66], [-9.77, 11.15, 45.29], [-5.58, 7.46, 44.67], [-4.43, 12.28, 45.11], [-5.73, 13.87, 44.22], [-6.84, 10.17, 43.66], [-8.39, 8.77, 43.08], [-8.57, 12.58, 42.68], [-2.23, 9.83, 42.58], [-3.66, 8.39, 41.91], [-4.78, 4.85, 41.61], [-6.12, 6.5, 40.76], [-5.19, 11.11, 40.74], [-0.59, 7.65, 40.36], [-2.72, 7.99, 39.94], [-8.28, 11.14, 39.73], [-2.64, 10.02, 39.13], [-8.36, 9.12, 38.92], [-6.23, 8.78, 38.5], [-4.06, 5.45, 38.1], [-7.25, 12.13, 38.11], [-5.93, 10.49, 37.24], [-9.29, 9.55, 36.96], [-7.86, 10.99, 36.25], [-2.99, 11.54, 36.06], [-2.62, 7.58, 35.9], [-1.2, 9.02, 35.19], [-4.55, 8.06, 34.9], [-3.23, 6.42, 34.05], [-6.42, 13.11, 34.04], [-4.26, 9.78, 33.64], [-2.13, 9.44, 33.23], [-7.85, 8.54, 33.02], [-2.21, 7.41, 32.42], [-7.77, 10.57, 32.21], [-9.91, 10.89, 31.82], [-5.32, 7.45, 31.39], [-4.37, 12.05, 31.39], [-5.72, 13.71, 30.55], [-6.86, 10.17, 30.21], [-8.31, 8.72, 29.54], [-8.69, 12.82, 29.47], [-2.16, 9.8, 29.09], [-3.7, 8.38, 28.6], [-0.3, 9.17, 27.99], [-6.14, 6.19, 27.02], [-5.08, 11.05, 27.32], [-0.72, 7.34, 26.93], [-2.89, 7.62, 26.67], [-2.79, 9.52, 25.65]], "largest_force_eV_per_A": 0.052}, "notes_on_the_results": {"warnings": ["Ba₃P₁₄'s bare levels, and so the dipole, are those of its partly filled plane, and may be far from a real surface's. So may the line-up, where the crystals hardly bond."]}, "run_times": ["structure search with the learned potential PET-MAD and D3 (174 atoms): 478 s on 16 vCPUs (AMD EPYC).", "r²SCAN+rVV10 potentials and edges of a bulk crystal in our DFT code, 2 runs (2 to 34 atoms): 7 to 13 s each on 16 vCPUs (AMD EPYC, Intel Xeon).", "HSE06 band edges of a bulk crystal in our DFT code (2 atoms): 5 s on 16 vCPUs (AMD EPYC).", "HSE06 band edges of a bulk crystal in our DFT code (34 atoms): 10 s on 60 vCPUs (AMD EPYC).", "r²SCAN+rVV10 relaxation of a slab in our DFT code, 3 runs (72 to 174 atoms): 95 to 724 s each on 16 vCPUs (Intel Xeon).", "r²SCAN+rVV10 single point of a slab in our DFT code, 3 runs (72 to 174 atoms): 88 to 505 s each on 16 vCPUs (Intel Xeon)."]}